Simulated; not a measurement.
{"property": "ideal shear strength", "host": "HfSi2", "host_structure": "C49", "load": "shear on (0 1 0) along [1 0 0]", "series": ["Ideal strengths of C49 HfSi2", "The ideal strength of C49 crystals in shear on (0 1 0) along [1 0 0]"], "definition": "The crystal's (0 1 0) planes, whose normal is z, are sheared evenly towards [1 0 0], which is x, with its atoms and the other five stresses relaxed. The ideal strength is the first peak of the true stress against the engineering strain, along a path that keeps the cell's periodicity and the symmetry that the load leaves. It is an upper bound for a crystal with no defects, and real ones usually fail far below it.", "method": "r²SCAN, PBEsol and RPBE each relaxed the crystal and followed its own path, in VASP 6.6.1 (a patched build), in a cell of 6 atoms with 1,280 k-points and Methfessel–Paxton smearing of 0.2 eV. All values are from plane waves to 600 eV and the PAW datasets Hf_sv_GW and Si. Stresses were corrected for the basis's Pulay stress. An optimiser of ours relaxed whatever the load's symmetry leaves free, until what was left should change the stress by about 1% or 0.02 GPa, though a point, even the peak, can be some 6% high where the crystal is about to give way. The highest point was then nudged, within that symmetry, and relaxed again more tightly. A fall of under 2% or 0.12 GPa isn't counted as a peak. The peak is the highest calculated point, so its strain can be off by half a step, and its stress can be about 2% low. The runs had no spin, and at the highest stress a start from parallel moments found no lower state. r²SCAN's path was tested near its highest stress, and further back if it was unstable there. The test took the phonons by finite displacements (Phonopy), at the 4 wavevectors of a supercell of 24 atoms with 108 k-points, and long waves in every direction from the elastic constants under that stress. It misses instabilities at other wavevectors, and any that has healed by that strain. Wavevectors are in the conventional cell's reciprocal vectors. There is no spin–orbit coupling, zero-point motion or temperature.", "known_errors": "On the cases calculated so far, the main method missed its check against published measurements, most of them taken from abstracts or at second hand: a crystal's lowest limit in shear differed from the stress at an indenter's first pop-in by 38% (1.9 GPa) at the median of 22 crystals, and was the higher in 12, and the order was right in 83% of the pairs whose measurements differ by over 30%. In a sample of cases, a finer k-mesh with less smearing moved most peaks by under 1%, but several metals' by up to 7%. Where a curve pauses, the mesh can also decide whether that pause counts as the first peak, and so change the value severalfold. Single points in a second code, our DFT code, on the same structures gave most peak stresses within 2%, and all over 1 GPa within 6%. A metal's first slope is less certain than its peak. ", "peak_stress_GPa": {"r2SCAN": 15.8, "PBEsol": 15.8, "RPBE": 13.9}, "agreement": "The methods span 1.9 GPa, or 13% of their mean size.", "strain_at_the_peak_percent": {"r2SCAN": 21.0, "PBEsol": 19.4, "RPBE": 21.0}, "how_the_path_ends": {"r2SCAN, PBEsol and RPBE": "The stress passes through a smooth peak."}, "earlier_instability": "In r²SCAN no tested phonon or long wave is clearly unstable at a strain of 17.5%, where the stress is 96% of its highest.", "peak_stress_over_modulus_under_this_load_r2SCAN": 0.133, "unstrained_crystal": {"space_group": "Cmcm (63)", "conventional_cell_to_which_the_indices_refer": {"r2SCAN": {"a_ang": 3.656, "b_ang": 14.596, "c_ang": 3.642}, "PBEsol": {"a_ang": 3.654, "b_ang": 14.371, "c_ang": 3.639}, "RPBE": {"a_ang": 3.704, "b_ang": 14.72, "c_ang": 3.676}}, "modulus_under_this_load_from_the_elastic_constants_r2SCAN_GPa": 119, "the_same_from_a_parabola_through_the_path's_first_three_points_r2SCAN_GPa": 119, "structure_r2SCAN": {"cell_ang": [[1.828, 0.0, -7.298], [1.828, 0.0, 7.298], [0.0, -3.642, 0.0]], "atoms_ang": ["Hf 1.828 -0.910 -5.754", "Hf 1.828 -2.731 5.754", "Si 1.828 -0.910 3.646", "Si 1.828 -2.731 -3.646", "Si 1.828 -0.910 -0.774", "Si 1.828 -2.731 0.774"]}}, "path_r2SCAN": {"columns": ["strain_percent", "stress_GPa", "energy_meV_per_atom", "volume_change_percent", "strain_along_z_percent", "the_Hf–Si_bond_that_stretches_most_ang"], "rows": ["0.0 | 0.0 | 0.0 | 0.0 | 0.0 | 2.952", "1.4 | 1.66 | 1.2 | 0.0 | 0.0 | 2.978", "3.5 | 4.09 | 7.3 | 0.2 | 0.2 | 3.018", "7.0 | 7.89 | 28.6 | 0.6 | 0.7 | 3.094", "10.5 | 11.1 | 62.1 | 1.4 | 1.5 | 3.185", "14.0 | 13.6 | 105.7 | 2.5 | 2.8 | 3.291", "17.5 | 15.2 | 156.8 | 3.7 | 4.7 | 3.407", "21.0 | 15.8 | 211.8 | 5.2 | 6.9 | 3.529", "22.8 | 15.7 | 238.8 | 5.9 | 7.9 | 3.595"]}, "tests_of_stability_r2SCAN": {"columns": ["strain_percent", "lowest_phonon", "stiffness_of_the_softest_long_wave_GPa"], "rows": ["17.5 | 1.84 THz at Γ | 19.4"]}, "path_PBEsol_strain_percent_and_stress_GPa": "0.0 0.0; 1.4 1.65; 3.5 4.08; 7.0 7.86; 10.5 11.0; 14.0 13.6; 17.5 15.4; 19.4 15.8; 20.2 15.8; 21.0 15.6; 21.4 15.4; 21.9 15.1; 22.8 13.9; 24.5 9.83", "path_RPBE_strain_percent_and_stress_GPa": "0.0 0.0; 1.4 1.43; 3.5 3.54; 7.0 6.79; 10.5 9.57; 14.0 11.8; 17.5 13.3; 20.2 13.9; 21.0 13.9; 22.8 13.4", "at_the_highest_stress_r2SCAN": {"space_group": "P2_1/m (11)", "stresses_xx_yy_zz_yz_xz_xy_GPa_tension_positive": [0.01, 0.0, 0.01, 0.0, 15.8, 0.0], "bonds_in_the_cell_with_their_lengths_unstrained_and_here_ang": ["2 Hf–Si: 2.95 to 3.53", "2 Hf–Si: 2.79 to 3.13", "4 Hf–Si: 2.69 to 2.80", "2 Si–Si: 2.39 to 2.44", "4 Hf–Si: 2.79 to 2.82", "2 Si–Si: 2.58 to 2.57", "2 Si–Si: 2.58 to 2.55", "4 Hf–Si: 2.69 to 2.65", "2 Hf–Si: 2.79 to 2.67", "2 Hf–Si: 2.95 to 2.74"], "structure": {"cell_ang": [[0.294, 0.0, -7.798], [3.359, 0.0, 7.798], [0.0, -3.587, 0.0]], "atoms_ang": ["Hf 0.686 -0.897 -6.086", "Hf 2.967 -2.690 6.086", "Si 2.588 -0.897 3.945", "Si 1.065 -2.690 -3.945", "Si 1.545 -0.897 -0.777", "Si 2.108 -2.690 0.777"]}}, "run_times": ["r²SCAN relaxation of the crystal, in VASP (6 atoms): 1,056 s on 32 vCPUs (AMD EPYC).", "r²SCAN relaxations along the path, in VASP, 3 runs (6 atoms): 860 to 3,093 s each on 32 vCPUs (AMD EPYC).", "r²SCAN single point at the peak, and a trial of moments, in VASP (6 atoms): 595 s on 32 vCPUs (AMD EPYC).", "r²SCAN phonons and stiffness of the unstrained crystal, in VASP (36 atoms): 3,408 s on 32 vCPUs (Intel Xeon).", "r²SCAN phonons and stiffness of the strained crystal, in VASP (24 atoms): 3,232 s on 32 vCPUs (AMD EPYC).", "PBEsol relaxation of the crystal, in VASP (6 atoms): 187 s on 32 vCPUs (Intel Xeon).", "PBEsol relaxations along the path, in VASP, 3 runs (6 atoms): 680 to 1,268 s each on 32 vCPUs (AMD EPYC, Intel Xeon).", "RPBE relaxation of the crystal, in VASP (6 atoms): 178 s on 32 vCPUs (AMD EPYC).", "RPBE relaxations along the path, in VASP, 2 runs (6 atoms): 939 to 1,547 s each on 32 vCPUs (AMD EPYC)."]}